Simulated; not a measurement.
{"formula": "Nb12P7", "space_group": "P-6", "property": "Bader charges", "method": {"name": "r²SCAN, with Bader's analysis of the density", "program": "our DFT code", "known_error": "In our tests on over 100 crystals, our DFT code's and VASP's mean charges of an element differed by 0.01 e in the median, and by about 0.3 e at most, in perchlorates, where our DFT code's match a calculation with all the electrons."}, "notes": ["Sites are numbered by element in the order of the structure's list, and are given only where an element's atoms differ by 0.05 e or more.", "A Bader charge is not an oxidation state: in a salt it's usually smaller, and in an alloy it also counts how the atoms share the space.", "Our own script averages the atoms' charges, and gives any maximum of the density on a bond between two like atoms of a non-metal or metalloid to those atoms.", "Electrons between the atoms, as in an electride, count as an atom's unless the density has a maximum there."], "structure": {"cell": {"a": 10.024, "c": 3.433}, "sites": [["Nb", "3j", 0.0145, 0.2668, 0], ["Nb", "3j", 0.1318, 0.6288, 0], ["Nb", "3k", 0.2015, 0.1954, 0.5], ["Nb", "3k", 0.5187, 0.1376, 0.5], ["P", "1a", 0, 0, 0], ["P", "3j", 0.4377, 0.2823, 0], ["P", "3k", 0.1702, 0.4651, 0.5]], "relaxed_in": "r²SCAN", "starting_structure": "a guess, made by putting other elements into another crystal's structure, and relaxing or resizing it with learned potentials"}, "values": {"mean_charges_e": {"Nb": 0.9, "P": -1.54}, "charges_of_unlike_sites_e": {"Nb1": 0.7, "Nb2": 0.99, "Nb3": 0.92, "Nb4": 0.98, "P1": -1.66, "P2": -1.55, "P3": -1.49}, "mean_basin_volumes_Å3": {"Nb": 14.5, "P": 17.7}}, "ground_state": {"method": "r²SCAN", "program": "our DFT code", "energy_above_hull_meV_per_atom": 14, "magnetic_order": "none"}, "run_times": {"this_property": ["Our DFT code, r²SCAN single point with Bader charges (19 atoms, 350 k-points): 32 s on 16 vCPUs (AMD EPYC)."]}}